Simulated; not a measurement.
{"formula": "TaPdPt", "space_group": "Ama2", "property": "Bader charges", "method": {"name": "r²SCAN, with Bader's analysis of the density", "program": "our DFT code", "known_error": "In our tests on over 100 crystals, our DFT code's and VASP's mean charges of an element differed by 0.01 e in the median, and by about 0.3 e at most, in perchlorates, where our DFT code's match a calculation with all the electrons."}, "notes": ["A Bader charge is not an oxidation state: in a salt it's usually smaller, and in an alloy it also counts how the atoms share the space.", "Our own script averages the atoms' charges, and gives any maximum of the density on a bond between two like atoms of a non-metal or metalloid to those atoms.", "Electrons between the atoms, as in an electride, count as an atom's unless the density has a maximum there.", "The values leave out spin–orbit coupling."], "structure": {"cell": {"a": 4.762, "b": 4.778, "c": 8.418}, "sites": [["Ta", "4b", 0.25, 0.238, 0], ["Pd", "4b", 0.25, 0.2307, 0.3324], ["Pt", "4b", 0.25, 0.2302, 0.6569]], "relaxed_in": "r²SCAN", "starting_structure": "a guess, made by putting other elements into another crystal's structure, and relaxing or resizing it with learned potentials"}, "values": {"mean_charges_e": {"Ta": 1.71, "Pd": -0.62, "Pt": -1.09}, "mean_basin_volumes_Å3": {"Ta": 12.5, "Pd": 16.4, "Pt": 19.0}}, "ground_state": {"method": "r²SCAN", "program": "our DFT code", "energy_above_hull_meV_per_atom": 0, "magnetic_order": "none"}, "run_times": {"this_property": ["Our DFT code, r²SCAN single point with Bader charges (6 atoms, 972 k-points): 37 s on 4 vCPUs (AMD EPYC)."]}}